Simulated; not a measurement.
{"property": "nucleation of a metal on a surface: a small cluster", "metal": "Ta", "atoms": 3, "substrate": "θ-TaN(0001), with a full layer of NH in the places of the next N", "series": ["Ta clusters on θ-TaN(0001), with a full layer of NH in the places of the next N, by the number of atoms", "Clusters of 3 atoms on θ-TaN(0001), with a full layer of NH in the places of the next N, by the metal", "Clusters of 3 Ta atoms, by the substrate"], "slab": "The slab was cut from the bulk crystal, with 7 atomic layers, and Ta outermost on both sides before its top was covered. The lowest 3 are held at the bulk's places. Its cell has 108 atoms. θ-TaN has the structure of WC, and isn't the usual hexagonal phase, ε. Barrier films are mostly cubic or amorphous. The full, ordered layer is an idealised ending.", "method": "Plane-wave PAW DFT, with a dipole correction, a 3×3 k-mesh and 0.15 eV of Gaussian smearing, from which the energies are extrapolated to none. PBEsol (cutoff 510 eV) chose the structures. r²SCAN+rVV10 (510 eV) and RPBE (510 eV) relaxed those again wherever they give a value, with no wider search. All are on r²SCAN+rVV10's lattice. In the DFT code each final energy had a search for lower electronic states with collinear spins, which doesn't try every magnetic order. There is no spin–orbit, zero-point or thermal term, and no vibrations were calculated. The free atom is in each method's lowest state, which needn't be the real atom's.", "search": "The learned potentials PET-MAD-S v1.6.0 and PET-OMat-S v1.0.0 (with D3) and a third one relaxed 594 random, grown and altered starts, some of them as deep as the lone adatom, and any that split or came within 4.3 Å of its periodic image was dropped. PBEsol at 450 eV on a 2×2 k-mesh shifted off Γ began to relax 18 of their low structures, and went on with 6, of which 3 had the full settings. A potential also chose some of the relaxations' steps, but every structure here ends on DFT's own forces (at most 0.06 eV/Å, or 0.08 in the other relaxed methods).", "definitions": "On the learned potentials most of this metal's clusters break bonds of this surface, so flat and heaped ones aren't compared. The energies are of the lowest structure that was met by relaxing clusters onto the surface, and include any reaction, so the binding against free atoms is only a lower bound. A positive binding is a gain.", "known_errors": "This method missed our own marks against measurements. In r²SCAN+rVV10, dimers' binding on metals had a median error of 47% (0.09 eV; always guessing the measured median gives 34%), too strong in 6 of 14, with the right sign in 10 of 11 changes over 0.1 eV. Lone atoms' binding, nearly all on metals, had a median error of 26% (0.53 eV; always guessing the measured median gives 15%), too strong in 21 of 26, with the right sign in 48 of 62 changes over 0.1 eV. Whether the flat cluster of six is the lower gave the observed wetting in 50 of 59 pairs, and wrongly said 'wets' in 9 and 'does not wet' in 0, while guessing that metals alone are wetted gets 50. No nitride, silica or passivated face was among these. A search of twice the effort from another seed, on 5 random pairs of this sort, ended over 0.1 eV lower for 3 of 10 structures and as much higher for 1 (by at most 0.6 eV, or 4% of that one's binding against free atoms).", "doubts": ["Some of these results are doubtful; see the notes after them."], "energies_eV": {"binding per atom, against lone adatoms": {"PBEsol": 0.41, "r²SCAN+rVV10": 0.24, "RPBE": 0.21}, "energy per atom over the bulk metal": {"PBEsol": -0.43, "r²SCAN+rVV10": -0.67, "RPBE": -0.48}, "binding per atom, against free atoms": {"PBEsol": 9.36, "r²SCAN+rVV10": 8.98, "RPBE": 7.95}}, "agreement_on_the_sign": {"binding per atom, against lone adatoms": "all 3 methods agree"}, "structures_in_PBEsol": {"surface_cell_ang": [[10.15, 0.0], [-5.07, 8.79]], "lowest": {"shape": "planar", "distances_between_neighbours_ang": [2.93, 2.93, 3.12], "each_atom's_nearest_in_the_slab_ang": ["H 1.81, N 1.93, H 1.98, N 2.03, N 2.07", "H 1.81, N 1.93, H 1.98, N 2.03, N 2.07", "H 1.81, H 1.93, H 1.93, N 2.04, N 2.04, N 2.09"], "heights_over_the_clean_slab's_highest_atom_but_H_ang": [1.18, 1.18, 1.28], "slab_bonds_parted": {"H–N": 5}, "largest_move_of_a_slab_atom_but_H_ang": 0.2, "bader_charge_e": 6.01, "atoms'_Hirshfeld_moments_muB": [0.0, 0.0, 0.0], "moment_of_the_cell_muB": 0.0, "work_function_eV": 4.64, "binding_within_the_cluster_lifted_off_and_frozen_eV": 7.97, "binding_of_that_frozen_cluster_to_the_slab_eV": 20.12, "distance_to_its_periodic_image_ang": 7.6, "atoms_from_its_middle_ang": ["Ta -0.83 -1.56 -0.03", "Ta -0.83 1.56 -0.03", "Ta 1.65 0.00 0.06"], "nearest_slab_atoms_ang": ["H 2.75 0.00 1.51", "H -1.56 -1.93 1.58", "H -1.56 1.93 1.58", "H 0.59 1.07 1.27", "H 0.59 -1.07 1.27", "N -1.62 2.94 -1.13", "N -1.62 -2.94 -1.13", "N -1.66 0.00 -1.02", "N 0.93 1.49 -1.12", "N 0.93 -1.49 -1.12", "N 3.42 0.00 -1.06", "H 4.19 0.00 -0.36", "Ta -2.45 1.45 -2.44", "Ta -2.45 -1.45 -2.44", "Ta 0.10 2.94 -2.44", "Ta 0.10 -2.94 -2.44", "Ta 0.09 0.00 -2.48", "Ta 2.64 -1.48 -2.42", "Ta 2.64 1.48 -2.42", "H -4.10 -1.49 -0.17", "H -4.10 1.49 -0.17"]}}, "lone_adatom": {"binding_against_the_free_atom_eV": {"PBEsol": 8.95, "r²SCAN+rVV10": 8.74, "RPBE": 7.74}, "in_PBEsol": {"each_atom's_nearest_in_the_slab_ang": ["H 1.83, H 1.86, N 1.93, N 1.93, N 2.15"], "heights_over_the_clean_slab's_highest_atom_but_H_ang": [1.15], "slab_bonds_parted": {"H–N": 2}, "largest_move_of_a_slab_atom_but_H_ang": 0.09, "bader_charge_e": 2.14, "atoms'_Hirshfeld_moments_muB": [0.0], "moment_of_the_cell_muB": 0.0, "work_function_eV": 4.43}}, "free_atom's_unpaired_electrons": {"PBEsol": 3.0, "r²SCAN+rVV10": 3.0, "RPBE": 3.0}, "bulk_metal_cohesive_energy_eV": {"PBEsol": 8.93, "r²SCAN+rVV10": 8.3, "RPBE": 7.48}, "clean_slab_in_PBEsol": {"work_function_eV": 2.85}, "other_runs": "Those of the lone adatom, the clean slab and the other references are in this pair's record of two atoms, and each smaller cluster's in its own.", "notes_on_the_results": {"doubts": ["On the learned potentials, bonds of the slab parted under 78% of the clusters of four that were let down on it. Such structures are many, so a lower one may well have been missed, for the lone adatom too.", "The program questioned the state or energy of the lone adatom in r²SCAN+rVV10 (lower_energy_magnetic_state), the lowest cluster of 2 in r²SCAN+rVV10 (unconfirmed_state), the lowest cluster in r²SCAN+rVV10 (unconfirmed_state) and the clean slab in r²SCAN+rVV10 (lower_energy_magnetic_state).", "The clean slab is magnetic in r²SCAN+rVV10, which may be an artefact, and the energies there include whatever of that magnetism the metal quenches."]}, "run_times": ["relaxations with a learned potential, and not DFT, 2 runs (111 atoms): 13 to 14 s each on one shared H100.", "search for a cluster's structures on the learned potential PET-MAD-S v1.6.0 (111 atoms): 1,988 s on 8 vCPUs (AMD EPYC).", "search for a cluster's structures on the learned potential PET-OMat-S v1.0.0 (111 atoms): 1,205 s on 8 vCPUs (AMD EPYC).", "PBEsol points of a first look at a cluster, in the DFT code, 5 runs (111 atoms): 90 to 475 s each on 8 vCPUs (AMD EPYC, Intel Xeon).", "PBEsol points of a first look at a cluster (first steps chosen on PET-OMat-S v1.0.0, corrected to them), in the DFT code, 4 runs (111 atoms): 104 to 256 s each on 8 vCPUs (AMD EPYC, Intel Xeon).", "PBEsol points of a first look at a cluster (first steps chosen on PET-MAD-S v1.6.0, corrected to them), in the DFT code, 3 runs (111 atoms): 100 to 180 s each on 8 vCPUs (AMD EPYC, Intel Xeon).", "PBEsol points that relax a cluster (first steps chosen on PET-MAD-S v1.6.0, corrected to them), in the DFT code (111 atoms): 111 s on 8 vCPUs (AMD EPYC).", "PBEsol points that relax a cluster, with the search for lower states (first steps chosen on PET-MAD-S v1.6.0, corrected to them), in the DFT code, 2 runs (111 atoms): 954 to 1,202 s each on 32 vCPUs (AMD EPYC, AMD EPYC 9755).", "search for a cluster's structures at the lone adatom's depth, on the learned potential PET-MAD-S v1.6.0, 3 runs (111 atoms): 104 to 178 s each on 16 vCPUs (AMD EPYC, Intel Xeon).", "search for a cluster's structures at the lone adatom's depth, on the learned potential PET-OMat-S v1.0.0, 3 runs (111 atoms): 80 to 165 s each on 16 vCPUs (AMD EPYC, Intel Xeon).", "PBEsol points of a first look at a cluster (first steps chosen on PET-MAD-S v1.6.0, corrected to them), in the DFT code, 3 runs (111 atoms): 25 to 27 s each on one H100.", "PBEsol points of a first look at a cluster (first steps chosen on PET-OMat-S v1.0.0, corrected to them), in the DFT code, 3 runs (111 atoms): 19 to 42 s each on one H100.", "PBEsol points that relax a cluster, with the search for lower states (first steps chosen on PET-MAD-S v1.6.0, corrected to them), in the DFT code (111 atoms): 42 s on one H100.", "r²SCAN+rVV10 points that relax a cluster, with the search for lower states (first steps chosen on PET-MAD-S v1.6.0, corrected to them), in the DFT code (111 atoms): 172 s on one H100.", "RPBE points that relax a cluster, with the search for lower states (first steps chosen on PET-MAD-S v1.6.0, corrected to them), in the DFT code (111 atoms): 46 s on one H100.", "PBEsol single points of a cluster lifted off its slab, with the search for lower states, in the DFT code (3 atoms): 14 s on one H100."]}